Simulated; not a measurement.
{"formula": "GaAsO3", "space_group": "Pcca", "property": "effective masses", "method": {"name": "r²SCAN without spin–orbit coupling or phonons, as the bare bands' conductivity masses, averaged over each edge's carriers at 300 K", "program": "The DFT code and BoltzTraP2 26.3.1", "known_error": "In our tests against HSE06 with spin–orbit coupling, r²SCAN's mean masses were 8% off for the electrons of 12 semiconductors and 13% off for the holes of nine, which were mostly too light."}, "notes": ["A carrier's mass is the harmonic mean over directions.", "The distance to the next band is the least at one k-point, among the states within 0.1 eV of the edge.", "Coordinates of k are in the reciprocal axes of the conventional cell.", "The remaining notes are on the crystal's structure and ground state.", "The gap in r²SCAN is typically 20 to 30% too narrow, by our tests."], "structure": {"cell": {"a": 5.232, "b": 4.862, "c": 9.943}, "sites": [["Ga", "4d", 0.25, 0, 0.1479], ["As", "4e", 0.25, 0.5, 0.4184], ["O", "4c", 0, 0.1463, 0.25], ["O", "8f", 0.0933, 0.2779, 0.5422]], "relaxed_in": "r²SCAN", "starting_structure": "a guess, made by putting other elements into another crystal's structure, and relaxing or resizing it with learned potentials"}, "values": {"electron_mass_mₑ": 0.54, "electron_masses_by_direction_mₑ": {"along a": 0.38, "along c": 0.59, "along b": 0.8}, "electron_density_of_states_mass_mₑ": 0.55, "effective_density_of_conduction_states_at_300_K_per_cm3": 1e+19, "conduction_bottom_at": "zone-boundary point k = (0, 0.5, 0)", "distance_to_the_next_conduction_band_eV": 0.96, "hole_mass_mₑ": 1.2, "hole_masses_by_direction_mₑ": {"along a": 0.71, "along b": 1.6, "along c": 2.3}, "hole_density_of_states_mass_mₑ": 1.3, "effective_density_of_valence_states_at_300_K_per_cm3": 3.8e+19, "valence_top_at": "zone-boundary point k = (0, 0.5, 0)", "distance_to_the_next_valence_band_eV": 0.15}, "ground_state": {"method": "r²SCAN", "program": "dft", "energy_above_hull_meV_per_atom": 128, "magnetic_order": "none"}, "run_times": {"this_property": ["r²SCAN single point with band energies, 6 runs (20 atoms, 48 k-points): from 8 s (bands at 50 k-points) to 21 s (bands at 320 k-points) on 16 vCPUs (AMD EPYC), summing to 83 s.", "BoltzTraP2, band interpolation and Boltzmann transport (20 atoms, 3 bands, 478 irreducible k-points): 15 s on 4 vCPUs (AMD EPYC).", "Together these used 23 vCPU-minutes."]}}